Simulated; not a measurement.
{"formula": "BaZnSiS4", "space_group": "Fdd2", "property": "band gap", "method": {"name": "HSE06, without phonons or spin–orbit coupling, but for the values that name the coupling", "program": "dft", "known_error": "In our tests on crystals other than halides to which it gave 4 to 6 eV, HSE06 missed 14 measured band gaps by 0.4 eV on average, nearly always too narrow, and 28 edges of absorption by as much, either way."}, "notes": ["Coordinates of k are in the reciprocal axes of the conventional cell."], "structure": {"cell": {"a": 20.866, "b": 21.753, "c": 12.105}, "sites": [["Ba", "8a", 0, 0, 0], ["Ba", "8a", 0, 0, 0.4939], ["Ba", "16b", 0.0021, 0.2493, 0.997], ["Zn", "16b", 0.0757, 0.3746, 0.2889], ["Zn", "16b", 0.111, 0.3757, 0.7547], ["Si", "16b", 0.0686, 0.125, 0.2087], ["Si", "16b", 0.1101, 0.1252, 0.7495], ["S", "16b", 0.0254, 0.375, 0.6371], ["S", "16b", 0.0308, 0.1244, 0.8588], ["S", "16b", 0.0517, 0.126, 0.3809], ["S", "16b", 0.0569, 0.3752, 0.1037], ["S", "16b", 0.1172, 0.2023, 0.6407], ["S", "16b", 0.1176, 0.0488, 0.6393], ["S", "16b", 0.1188, 0.0478, 0.1425], ["S", "16b", 0.1192, 0.2015, 0.141]], "relaxed_in": "r²SCAN+rVV10", "starting_structure": "a guess, made by putting other elements into another crystal's structure, and relaxing or resizing it with learned potentials"}, "values": {"band_gap_eV": 4.14, "gap_type": "indirect", "valence_top_at": "zone-boundary point k = (0.5, 0.5, 0.5)", "conduction_bottom_at": "Γ", "least_direct_gap_eV": 4.26, "least_direct_gap_at": "Γ", "band_gap_with_spin_orbit_eV": 4.14}, "ground_state": {"method": "r²SCAN+rVV10", "program": "dft", "energy_above_hull_meV_per_atom": 3, "band_gap_eV": 3.36, "magnetic_order": "none"}, "notes_on_the_results": {"notes": ["Spin–orbit coupling doesn't change the gap in r²SCAN on this structure, and so is taken not to change HSE06's."]}, "run_times": {"this_property": ["HSE06 single point with band energies (56 atoms, 4 k-points, bands at 3 k-points): 57 s on 32 vCPUs (AMD EPYC).", "r²SCAN single point (56 atoms, 2×2×2 k-mesh): 45 s on 4 vCPUs (AMD EPYC).", "r²SCAN single point (56 atoms, 3×3×3 k-mesh): 26 s on 16 vCPUs (AMD EPYC).", "r²SCAN single point with band energies, 2 runs (56 atoms, 2×2×2 k-mesh): 57 s (bands at 26 k-points) and 64 s (bands at 36 k-points) on 16 vCPUs (AMD EPYC).", "r²SCAN+SOC single point with band energies (56 atoms, 2×2×2 k-mesh, with a search for the band edges over many further k-points): 9.3 min on 16 vCPUs (AMD EPYC).", "Together these used 3.7 vCPU-hours.", "Of these, the runs added for a study of the band edges with spin–orbit coupling (methods run: r²SCAN, r²SCAN+SOC) used 3.2 vCPU-hours.", "A calculation may also rest on runs that weren't added for it."]}}